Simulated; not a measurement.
{"formula": "Sr2(SeO4)F2", "space_group": "C2/c", "property": "Bader charges", "method": {"name": "r²SCAN, with Bader's analysis of the density", "program": "our DFT code", "known_error": "In our tests on over 100 crystals, our DFT code's and VASP's mean charges of an element differed by 0.01 e in the median, and by about 0.3 e at most, in perchlorates, where our DFT code's match a calculation with all the electrons."}, "notes": ["A Bader charge is not an oxidation state: in a salt it's usually smaller, and in an alloy it also counts how the atoms share the space.", "Our own script averages the atoms' charges, and gives any maximum of the density on a bond between two like atoms of a non-metal or metalloid to those atoms.", "The remaining notes are on the crystal's structure and ground state.", "The gap in r²SCAN is typically 20 to 30% too narrow, by our tests."], "structure": {"cell": {"a": 13.871, "b": 4.566, "c": 8.744, "beta": 109.37}, "sites": [["Sr", "8f", 0.1635, 0.0221, 0.0796], ["Se", "4e", 0, 0.4562, 0.25], ["O", "8f", 0.0017, 0.2407, 0.4024], ["O", "8f", 0.1041, 0.343, 0.8021], ["F", "8f", 0.2452, 0.463, 0.6229]], "relaxed_in": "r²SCAN", "starting_structure": "a guess, made by putting other elements into another crystal's structure, and relaxing or resizing it with learned potentials"}, "values": {"mean_charges_e": {"Sr": 1.71, "Se": 2.97, "O": -1.17, "F": -0.85}, "mean_basin_volumes_Å3": {"Sr": 16.4, "Se": 8.0, "O": 15.3, "F": 14.3}}, "ground_state": {"method": "r²SCAN", "program": "our DFT code", "energy_above_hull_meV_per_atom": 2, "magnetic_order": "none"}, "run_times": {"this_property": ["Our DFT code, r²SCAN single point with Bader charges (18 atoms, 144 k-points): 8 s on 16 vCPUs (AMD EPYC)."]}}